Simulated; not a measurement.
{"series": "Selective deposition: MoO₂Cl₂ [dichlorodioxomolybdenum] on a layer of each inhibitor on hydroxylated monoclinic HfO₂(-111), with 2.3 terminal OH and 2.3 bridging OH per nm²", "what_changes": "the inhibitor", "about": "These values are gathered from the members' own records, and the series may have further members that aren't given here. A pair of members is compared in the methods that have both. The methods disagree on it if two put it in opposite orders, each by more than any stated margin, and it's otherwise too close to tell if one is within that margin. Signs are counted likewise. A percentage is null where the mean size is within the margin. Agreement between methods doesn't show that they're right.", "quantities": [{"quantity": "the whole precursor's adsorption energy on the full layer, in eV", "methods_and_checks": ["Plane-wave PAW DFT on slabs in the DFT code. Learned potentials proposed the structures, r²SCAN+rVV10 converged them, and any other method is a single point on those. Energies have no zero-point terms. Each member has the fastest of its searched reactions, by transition-state theory at 250 °C and 10 Pa, so the sort can change along the series. A product can fall back until its by-product leaves, or until a further step uses it up, which is assumed to take a second. An H atom that splits off an arriving molecule on a metal is assumed not to return. The layer is one packing in a small periodic cell, on an ideal slab, and a missing molecule repeats in every cell. A real layer has a range of gaps, and boundaries and dirt, and can spread aside to make room. A co-reactant can also change it, as by hydrolysing a silane's remaining ligands. So these numbers don't say whether a real film grows. No barrier in a layer has been checked against a measurement. Forty cases on layers were searched again, from another seed and with twice the effort. In r²SCAN+rVV10, 76 bound states moved by 0.06 eV on average (5% of the binding), and three were lower by 0.2 to 0.9 eV. 126 reactions' tops moved by 0.15 eV (13% of their mean distance from the gas's level): 12 were lower by 0.2 to 1.3 eV, and 14 higher by 0.2 to 1.0. So the fastest rate at 250 °C moved over a hundredfold on 17 of 75 faces. Both searches share their potentials and their rules for sites, and can miss the same path. These are calculated steps on ideal slabs, and no forecast of whether or where a film grows, even where the methods agree. A rule that we built on such steps called 22 of 50 published cases of selective deposition rightly (44%), where always saying “no selectivity” gets 25."], "members": [{"member": "BuSH [butanethiol]", "r²SCAN+rVV10": -1.24, "rev-vdW-DF2": -0.92, "optB88-vdW": -1.13, "HSE06-D3(BJ)": -1.46, "ωB97M-V": -1.26}, {"member": "SiMe₃(NMe₂) [(dimethylamino)trimethylsilane]", "r²SCAN+rVV10": -0.39, "rev-vdW-DF2": -0.28, "optB88-vdW": -0.46, "HSE06-D3(BJ)": -0.52, "ωB97M-V": -0.42}, {"member": "aniline", "r²SCAN+rVV10": -0.32, "rev-vdW-DF2": -0.27, "optB88-vdW": -0.41, "HSE06-D3(BJ)": -0.41}], "agreement": {"margin": 0.1, "all methods": {"on_each_member's_sign": {"agree": 3, "disagree": 0}, "on_each_pair's_order": {"agree": 2, "disagree": 0, "too_close_to_tell": 1}}, "rev-vdW-DF2 against r²SCAN+rVV10": {"on_each_member's_sign": {"agree": 3, "disagree": 0}, "on_each_pair's_order": {"agree": 2, "disagree": 0, "too_close_to_tell": 1}, "mean_difference": 0.16, "mean_absolute_difference_as_percent_of_the_mean_size": 24.6, "mean_absolute_difference_in_changes_between_members_as_percent_of_their_mean_size": 29.3}, "optB88-vdW against r²SCAN+rVV10": {"on_each_member's_sign": {"agree": 3, "disagree": 0}, "on_each_pair's_order": {"agree": 2, "disagree": 0, "too_close_to_tell": 1}, "mean_difference": -0.0167, "mean_absolute_difference_as_percent_of_the_mean_size": 13.8, "mean_absolute_difference_in_changes_between_members_as_percent_of_their_mean_size": 21.7}, "HSE06-D3(BJ) against r²SCAN+rVV10": {"on_each_member's_sign": {"agree": 3, "disagree": 0}, "on_each_pair's_order": {"agree": 2, "disagree": 0, "too_close_to_tell": 1}, "mean_difference": -0.147, "mean_absolute_difference_as_percent_of_the_mean_size": 22.6, "mean_absolute_difference_in_changes_between_members_as_percent_of_their_mean_size": 14.1}, "ωB97M-V against r²SCAN+rVV10": {"on_each_member's_sign": {"agree": 2, "disagree": 0}, "on_each_pair's_order": {"agree": 1, "disagree": 0}, "mean_difference": -0.025, "mean_absolute_difference_as_percent_of_the_mean_size": 3.1, "mean_absolute_difference_in_changes_between_members_as_percent_of_their_mean_size": 1.2}}}, {"quantity": "the energy of the fastest reaction's top on the full layer, from the reactants, in eV"}, {"quantity": "the whole precursor's adsorption energy on the layer with one molecule missing, in eV", "methods_and_checks": ["Plane-wave PAW DFT on slabs in the DFT code. Learned potentials proposed the structures, r²SCAN+rVV10 converged them, and any other method is a single point on those. Energies have no zero-point terms. Each member has the fastest of its searched reactions, by transition-state theory at 250 °C and 10 Pa, so the sort can change along the series. A product can fall back until its by-product leaves, or until a further step uses it up, which is assumed to take a second. An H atom that splits off an arriving molecule on a metal is assumed not to return. The layer is one packing in a small periodic cell, on an ideal slab, and a missing molecule repeats in every cell. A real layer has a range of gaps, and boundaries and dirt, and can spread aside to make room. A co-reactant can also change it, as by hydrolysing a silane's remaining ligands. So these numbers don't say whether a real film grows. No barrier in a layer has been checked against a measurement. Forty cases on layers were searched again, from another seed and with twice the effort. In r²SCAN+rVV10, 76 bound states moved by 0.06 eV on average (5% of the binding), and three were lower by 0.2 to 0.9 eV. 126 reactions' tops moved by 0.15 eV (13% of their mean distance from the gas's level): 12 were lower by 0.2 to 1.3 eV, and 14 higher by 0.2 to 1.0. So the fastest rate at 250 °C moved over a hundredfold on 17 of 75 faces. Both searches share their potentials and their rules for sites, and can miss the same path. These are calculated steps on ideal slabs, and no forecast of whether or where a film grows, even where the methods agree. A rule that we built on such steps called 22 of 50 published cases of selective deposition rightly (44%), where always saying “no selectivity” gets 25."], "members": [{"member": "BuSH [butanethiol]", "r²SCAN+rVV10": -2.0, "rev-vdW-DF2": -1.67, "optB88-vdW": -1.86, "HSE06-D3(BJ)": -2.21}, {"member": "SiMe₃(NMe₂) [(dimethylamino)trimethylsilane]", "r²SCAN+rVV10": -2.1, "rev-vdW-DF2": -1.57, "optB88-vdW": -1.81, "HSE06-D3(BJ)": -2.15, "ωB97M-V": -2.09}, {"member": "aniline", "r²SCAN+rVV10": -1.33, "rev-vdW-DF2": -1.01, "optB88-vdW": -1.28, "HSE06-D3(BJ)": -1.38}], "agreement": {"margin": 0.1, "all methods": {"on_each_member's_sign": {"agree": 3, "disagree": 0}, "on_each_pair's_order": {"agree": 2, "disagree": 0, "too_close_to_tell": 1}}, "rev-vdW-DF2 against r²SCAN+rVV10": {"on_each_member's_sign": {"agree": 3, "disagree": 0}, "on_each_pair's_order": {"agree": 2, "disagree": 0, "too_close_to_tell": 1}, "mean_difference": 0.393, "mean_absolute_difference_as_percent_of_the_mean_size": 21.7, "mean_absolute_difference_in_changes_between_members_as_percent_of_their_mean_size": 27.3}, "optB88-vdW against r²SCAN+rVV10": {"on_each_member's_sign": {"agree": 3, "disagree": 0}, "on_each_pair's_order": {"agree": 2, "disagree": 0, "too_close_to_tell": 1}, "mean_difference": 0.16, "mean_absolute_difference_as_percent_of_the_mean_size": 8.8, "mean_absolute_difference_in_changes_between_members_as_percent_of_their_mean_size": 31.2}, "HSE06-D3(BJ) against r²SCAN+rVV10": {"on_each_member's_sign": {"agree": 3, "disagree": 0}, "on_each_pair's_order": {"agree": 2, "disagree": 0, "too_close_to_tell": 1}, "mean_difference": -0.103, "mean_absolute_difference_as_percent_of_the_mean_size": 5.7, "mean_absolute_difference_in_changes_between_members_as_percent_of_their_mean_size": 20.8}}}, {"quantity": "the energy of the fastest reaction's top on the layer with one molecule missing, from the reactants, in eV"}]}